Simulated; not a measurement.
{"series": "incorporation of an adatom, as the top layers change (dopant: Ge; crystal: Si; face: (001)-2×1; cover: none)", "what_changes": "the top layers", "about": "These values are gathered from the members' own records, and the series may have further members that aren't given here. A pair of members is compared in the methods that have both. The methods disagree on it if two put it in opposite orders, each by more than any stated margin, and it's otherwise too close to tell if one is within that margin. Signs are counted likewise. A percentage is null where the mean size is within the margin. Agreement between methods doesn't show that they're right.", "quantities": [{"quantity": "the incorporation energy, in eV", "methods_and_checks": ["Plane-wave PAW DFT on slabs in the DFT code, with no zero-point terms. A learned potential proposed the structures, r²SCAN+rVV10 converged them, and any other method is a single point on those. This sort of energy hasn't been checked against measurements. RPBE has no dispersion term, so can put a state that dispersion binds, as it does a large adsorbed molecule, far too high. The methods' agreement is therefore also counted without it."], "members": [{"member": "the crystal's own", "r²SCAN+rVV10": 0.02, "HSE06-D3(BJ)": 0.05, "rev-vdW-DF2": 0.05, "RPBE": 0.06}, {"member": "with its top layer of As", "note": "Its own record lists a doubt.", "r²SCAN+rVV10": 0.51, "HSE06-D3(BJ)": 0.61, "rev-vdW-DF2": 0.65, "RPBE": 0.53}, {"member": "with its top layer of Sb", "note": "Its own record lists a doubt.", "r²SCAN+rVV10": 0.12, "HSE06-D3(BJ)": 0.29, "rev-vdW-DF2": 0.26, "RPBE": 0.09}], "agreement": {"margin": 0.03, "all methods but RPBE": {"on_each_member's_sign": {"agree": 2, "disagree": 0, "too_close_to_tell": 1}, "on_each_pair's_order": {"agree": 3, "disagree": 0}}, "all methods": {"on_each_member's_sign": {"agree": 2, "disagree": 0, "too_close_to_tell": 1}, "on_each_pair's_order": {"agree": 2, "disagree": 0, "too_close_to_tell": 1}}, "HSE06-D3(BJ) against r²SCAN+rVV10": {"on_each_member's_sign": {"agree": 2, "disagree": 0, "too_close_to_tell": 1}, "on_each_pair's_order": {"agree": 3, "disagree": 0}, "mean_difference": 0.1, "mean_absolute_difference_as_percent_of_the_mean_size": 46.2, "mean_absolute_difference_in_changes_between_members_as_percent_of_their_mean_size": 28.6}, "rev-vdW-DF2 against r²SCAN+rVV10": {"on_each_member's_sign": {"agree": 2, "disagree": 0, "too_close_to_tell": 1}, "on_each_pair's_order": {"agree": 3, "disagree": 0}, "mean_difference": 0.103, "mean_absolute_difference_as_percent_of_the_mean_size": 47.7, "mean_absolute_difference_in_changes_between_members_as_percent_of_their_mean_size": 22.4}, "RPBE against r²SCAN+rVV10": {"on_each_member's_sign": {"agree": 2, "disagree": 0, "too_close_to_tell": 1}, "on_each_pair's_order": {"agree": 2, "disagree": 0, "too_close_to_tell": 1}, "mean_difference": 0.01, "mean_absolute_difference_as_percent_of_the_mean_size": 13.8, "mean_absolute_difference_in_changes_between_members_as_percent_of_their_mean_size": 14.3}}}]}